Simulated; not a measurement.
{"formula": "CrCm2N4", "space_group": "Pnma", "property": "orbital make-up of the electronic states", "method": {"name": "r²SCAN, with Löwdin's projections of the states", "program": "our DFT code", "known_error": "In our tests on 61 crystals, our DFT code and VASP agreed within 0.05 eV on a centre and 1 point on a share nine times in ten, but another choice of orbitals often changes a share by 10 to 60% of itself, and typically moves a centre by 0.1 eV, or by 0.3 for an early metal's d and 0.7 for a metal's p."}, "notes": ["Our DFT code projects the states on free atoms' orbitals, made orthogonal by Löwdin's method, and our own script averages over energy, so counts and shares are approximate.", "A shell's centre is the mean energy of the middle 80% of its filled states, over all its element's atoms, and its marks are the means around their 10% and 90% points. Its count includes its share of the bonds, so a formally empty shell has one too.", "What a shell has below the lowest energy that is counted, as in the 2s bands of N, O and F, is left out, so its count can be short.", "Energies are from the valence-band top, and states are counted down to −12 eV. A shell may have gaps between its marks, so its centre is a mean and needn't be a level. Weight in a distant band can pull a mark far out, and the centre too.", "In reality the 5f states of Cm are much changed by spin–orbit coupling and by correlation, which are left out, so their figures are only a rough guide.", "The shares of the highest filled and the lowest empty state are means over any states that are degenerate with them. Those within 0.3 eV can differ, since a flatter band nearby can outweigh that state.", "The rest of the states lies in shells that aren't named, such as most elements' outer s, or in no orbital, as between the atoms. Most metals' empty p shells aren't projected on, so their neighbours' counts and shares take in part of that weight.", "The d shell of Cm is wide enough to take in part of the neighbours' states, so its weight in the filled states can be too high.", "The remaining notes are on the crystal's structure and ground state.", "Nearly all the compounds of Cm from which the hull is built are copies of like elements' compounds, so a missing competing phase is likelier than usual.", "The gap in r²SCAN is typically 20 to 30% too narrow, by our tests.", "r²SCAN can choose the wrong magnetic order, or give one to a crystal that really has none."], "values": {"filled_shells": {"Cr 3d": {"electrons_per_atom": 4.2, "centre_eV": -3.99, "lower_mark_eV": -5.0, "upper_mark_eV": -2.3}, "Cm 6d": {"electrons_per_atom": 1.3, "centre_eV": -3.07, "lower_mark_eV": -4.8, "upper_mark_eV": -1.1}, "Cm 5f": {"electrons_per_atom": 7.1, "centre_eV": -2.16, "lower_mark_eV": -3.0, "upper_mark_eV": -1.2}, "N 2p": {"electrons_per_atom": 3.9, "centre_eV": -2.87, "lower_mark_eV": -4.7, "upper_mark_eV": -0.8}}, "shares_within_0.3_eV_of_the_valence_band_top_percent": {"N 2p": 77, "Cm 5f": 17, "Cm 6d": 4, "Cr 3d": 1, "the rest": 2}, "shares_within_0.3_eV_of_the_conduction_band_bottom_percent": {"Cr 3d": 52, "N 2p": 18, "Cm 6d": 18, "Cm 5f": 8, "the rest": 4}, "shares_of_the_highest_filled_state_percent": {"N 2p": 81, "Cm 5f": 16, "Cm 6d": 2, "the rest": 1}, "shares_of_the_lowest_empty_state_percent": {"Cr 3d": 59, "Cm 6d": 16, "N 2p": 12, "Cm 5f": 8, "the rest": 6}}, "structure": {"cell": {"a": 7.069, "b": 5.433, "c": 9.809}, "sites": [["Cr", "4c", 0.2238, 0.25, 0.0735], ["Cm", "4c", 0.1532, 0.25, 0.4293], ["Cm", "4c", 0.4843, 0.25, 0.6916], ["N", "4c", 0.2949, 0.25, 0.9046], ["N", "4c", 0.4817, 0.25, 0.4149], ["N", "8d", 0.1756, 0.0061, 0.644]], "relaxed_in": "r²SCAN", "starting_structure": "a guess, made by putting other elements into another crystal's structure, with its cell estimated from like compounds, by learned potentials and a fit to DFT's volumes"}, "ground_state": {"method": "r²SCAN", "program": "our DFT code", "energy_above_hull_meV_per_atom": 0, "magnetic_order": "ferrimagnetic"}, "notes_on_the_results": {"notes": ["The remaining notes are on the crystal's structure and ground state.", "Its opposed Cm moments are equal, as in an antiferromagnet, and it counts as ferrimagnetic only because no symmetry relates their sites."]}, "run_times": {"this_property": ["Our DFT code, r²SCAN single point with density of states (28 atoms, 60 k-points, 480-point k-mesh for the density of states, spin-polarised): 2.8 min on 16 vCPUs (Intel Xeon)."]}}